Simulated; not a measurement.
{"material": "P2₁/m HfTe₃(10-1) on I-42d CuGaSe₂(110)", "family": "metals on semiconductors and insulators", "design": {"substrate": "CuGaSe2", "film": "HfTe3", "fit": 1}, "method": "One abrupt interface between two stoichiometric slabs in vacuum, at 0 K, with the film strained to the substrate. Indices are on the axes of each space group's standard setting. Each crystal was relaxed beforehand in r²SCAN+rVV10 in VASP. The learned potential PET-MAD ranked its faces and endings, and with D3 chose the arrangement, and but for magnetic metals and some other magnets set the film's thinning and inner displacements and each slab's far face, which DFT holds as they are. r²SCAN+rVV10 in our DFT code (PAW, 480 eV, dipole correction) relaxed up to 6 Å on each side of the interface, and the same atoms of each slab alone, for up to three pairs of endings. The values are those of the pair with the highest work of separation less the cost of its two cuts, which is the potential's less what the bare slabs gain in DFT. Band edges are those of the unstrained bulk crystals in HSE06, plus any spin–orbit shift from r²SCAN in VASP, lined up by the atoms' potentials in each slab's middle, and followed to the interface along any field there.", "check_against_measurements": {"summary": "The barriers were compared with published measurements on 249 pairs, whatever face was measured and with a pair's two barriers related by its measured gap, and were 0.45 eV off for electrons and 0.53 for holes (root mean square), with the largest misses on wide gaps. Their differences between two substrates under one metal beat predicting none, though for electrons only narrowly without the gaps of over 5 eV, but those between two metals on one substrate didn't: they were 0.44 eV off against 0.38, though 70% of those measured at 0.2 eV or more had the right sign. The works were compared with those of 62 pairs, mostly from liquid drops on ceramics or glass and then raised by 28% (the median by which the solid metals' calculated surface energies exceed their liquids' measured surface tensions), and were 0.76 J/m² too high on average, most of all on nitrides, SiC and diamond, and their differences were worse than predicting none (1.04 against 0.54 J/m²). The dipole is unchecked. Where two metals' barriers were calculated to differ by 0.65 eV or more, the measured difference was typically a third of that, so a ranking of metals is the calculation's, and may not hold in real contacts. The 25 electron barriers that were calculated at 0.6 eV or less, with 1.5 eV or more for holes, were 0.5 eV too low on average. About a fifth of the library was added after this comparison: most of its magnets, ordered alloys and semimetals, every crystal of over 24 atoms, and those with Pr, Nd or a noble gas. Eleven electron barriers with those metals, seven of them Cr's, were then 0.77 eV off, or 0.43 without Cr on BN, which was 2.2 eV too low. Three more were stopped unfinished.", "properties": {"electron barrier": {"bar": "missed, with an error in a change of substrate of 0.63 eV, against a bar of 0.40 and 1.31 for predicting no change", "least_change_taken_as_resolved": "0.65 eV"}, "hole barrier": {"bar": "missed, with an error in a change of substrate of 0.80 eV, against a bar of 0.40 and 1.71 for predicting no change", "least_change_taken_as_resolved": "0.8 eV"}}, "failed": {"a barrier's change between two metals on one substrate": "an error of 0.44 eV, against a bar of 0.40 and 0.38 for predicting no change", "work of separation": "an error in a change of 1.04 J/m², against a bar of 0.45 and 0.54 for predicting no change"}}, "known_limit": "Against measurements of liquid metals on crystals with a gap, this method's works of separation did worse than predicting no change. They are those of ideal, clean faces, and can be many times the measured ones, above all on diamond, SiC and nitrides. Our DFT code often warns that a k-mesh, which is shifted off Γ, lacks the crystal's symmetry. For 107 bulk crystals with that warning, the HSE06 gaps were within 0.1 eV of VASP's. Its effect on the slabs is untested.", "warnings": ["Nothing tests how far the two crystals would react in time, or whether this interface could be grown. Other faces, endings or oxygen contents can give very different values."], "substrate": {"formula": "CuGaSe2", "space_group": "I-42d", "lattice_lengths_A": [5.594, 5.594, 11.04], "face": "(110)", "cells_in_the_ending": 1, "outer_planes_before_relaxing": "CuGaSe₂, CuGaSe₂ at 2.0 Å", "on_the_relaxed_bare_face": "each element's outermost atom lies at a depth of 0.0 Å for Se, 0.9 Å for Ga and 0.9 Å for Cu", "hse06_gap_eV": 1.36, "r2scan_rvv10_gap_without_spin_orbit_coupling_eV": 0.59, "spin_orbit_coupling_included": true, "bare_ionisation_energy_eV": 5.6, "bare_electron_affinity_eV": 4.23}, "film": {"formula": "HfTe3", "space_group": "P2_1/m", "lattice_lengths_A": [5.902, 3.93, 10.174], "face": "(10-1)", "cells_in_the_ending": 1, "outer_planes_before_relaxing": "Te₃, Hf at 0.9 Å, Hf at 2.2 Å, Te₃ at 2.9 Å", "on_the_relaxed_bare_face": "each element's outermost atom lies at a depth of 0.0 Å for Te and 1.1 Å for Hf", "note": "The lattice lengths are the unstrained crystal's, and the bare levels the strained film's.", "bare_work_function_eV": 4.68}, "fit": "2 cells of HfTe₃(10-1) on 2 of CuGaSe₂(110), with [010] along [1-10], in 87.3 Å² and 144 atoms; the film is strained by +0.7% and +0.1% in the plane and +0.2% along its normal", "values": {"electron_barrier_eV": 0.77, "hole_barrier_eV": 0.6, "work_of_separation_J_per_m2": 0.51, "shortest_distance_across_A": 2.57, "interface_dipole_eV": -0.32}, "standard_errors": {}, "definitions": {"electron_barrier_eV": "The substrate's conduction edge less the Fermi level.", "hole_barrier_eV": "The Fermi level less the substrate's valence edge.", "work_of_separation_J_per_m2": "The energy to part the interface into two relaxed slabs, with the film still strained.", "shortest_distance_across_A": "The shortest distance between an atom of the substrate and one of the film.", "interface_dipole_eV": "How far joining raises the film's levels against the substrate's, from where a common vacuum level puts them."}, "search": ["the learned potential PET-MAD, with D3's dispersion, relaxed 64 placings of 2 pairs of endings, and has a work of separation of 0.54 J/m² for this one", "CuGaSe₂ ends, before relaxing and in one cell of its face, in CuGaSe₂, CuGaSe₂ at 2.0 Å", "HfTe₃ ends, before relaxing and in one cell of its face, in Te₃, Hf at 0.9 Å, Hf at 2.2 Å, Te₃ at 2.9 Å"], "other_endings": ["in the same DFT with HfTe₃ ending in Te, Hf at 2.0 Å, Te₂ at 2.7 Å (the cut goes through a plane of Te₃, and leaves it partly filled, with Te), which ranks 0.21 J/m² behind: electron barrier 0.83 eV, hole barrier 0.53 eV, dipole −0.47 eV and work of separation 0.35 J/m², with a bare work function of 4.60 eV for HfTe₃ and Te–Cu nearest across (its joined cell's furthest atom, of Ga, moved 0.76 Å; less sure, for charge in r²SCAN's own bands)"], "bonding": "shortest distance across 2.57 Å (Te–Cu, the film's atom first); contacts within 1.17 times their covalent radii and 0.7 Å of both atoms' shortest: Te–Cu 2.3 per nm² at 2.57–2.84 Å, Te–Ga 2.3 per nm² at 2.64–2.66 Å, Te–Se 2.3 per nm² at 2.81–2.92 Å, Hf–Se 2.3 per nm² at 3.13–3.35 Å", "structure": {"cell_A": [[4.608, 6.431, 0.0], [-8.974, 6.431, 0.0], [0.0, 0.0, 51.2]], "symbols": "Se Cu Ga Se Se Cu Ga Se Se Cu Ga Se Se Cu Ga Se Se Cu Ga Se Se Cu Ga Se Se Cu Ga Se Se Cu Ga Se Se Cu Ga Se Se Cu Ga Se Se Cu Ga Se Se Cu Ga Se Se Cu Ga Se Se Cu Ga Se Se Cu Ga Se Se Cu Ga Se Se Cu Ga Se Se Cu Ga Se Se Cu Ga Se Se Cu Ga Se Se Cu Ga Se Se Cu Ga Se Se Cu Ga Se Se Cu Ga Se Te Te Te Hf Hf Te Te Te Te Te Te Hf Hf Te Te Te Te Te Te Hf Hf Te Te Te Te Te Te Hf Hf Te Te Te Te Te Te Hf Hf Te Te Te Te Te Te Hf Hf Te Te Te", "substrate_atoms": 96, "positions_from_the_learned_potential_A": [[-1.15, 5.7, 6.85], [-3.68, 9.84, 7.46], [-5.9, 6.82, 7.43], [-5.58, 8.9, 6.51], [0.1, 2.42, 8.87], [-6.47, 9.46, 8.65], [-2.25, 6.43, 8.85], [2.31, 5.52, 8.86], [-5.54, 8.83, 10.8], [-5.59, 6.42, 10.81], [-3.25, 9.66, 10.82], [-1.07, 5.65, 10.84], [2.34, 5.64, 12.78], [-2.18, 6.43, 12.8], [2.3, 3.22, 12.8], [0.02, 2.4, 12.82], [-1.07, 5.61, 14.76], [-3.27, 9.65, 14.78], [-5.58, 6.43, 14.78], [-5.54, 8.85, 14.79], [0.04, 2.42, 16.74], [2.3, 3.22, 16.76], [-2.18, 6.43, 16.76], [2.33, 5.61, 16.77], [-5.56, 8.83, 18.72], [-5.58, 6.43, 18.73], [-3.27, 9.65, 18.73], [-1.05, 5.64, 18.75], [2.34, 5.64, 20.7], [-2.18, 6.43, 20.71], [2.3, 3.22, 20.71], [0.02, 2.4, 20.73], [-1.07, 5.61, 22.67], [-3.27, 9.65, 22.69], [-5.58, 6.43, 22.69], [-5.54, 8.85, 22.7], [0.1, 2.39, 24.62], [-6.59, 9.59, 24.75], [-2.2, 6.45, 24.65], [2.37, 5.57, 24.66], [-5.58, 8.84, 26.79], [-5.57, 6.43, 26.73], [-3.28, 9.63, 26.71], [-0.96, 5.62, 26.53], [2.0, 5.81, 28.77], [4.16, 6.58, 28.28], [2.11, 3.42, 28.64], [-0.17, 2.51, 28.6], [-7.94, 5.7, 6.85], [-1.49, 3.41, 7.46], [0.89, 6.82, 7.43], [-3.4, 2.47, 6.51], [-2.09, 8.85, 8.87], [0.32, 9.46, 8.65], [4.54, 6.43, 8.85], [-4.49, 5.52, 8.86], [1.25, 8.83, 10.8], [1.21, 6.42, 10.81], [-1.07, 3.23, 10.82], [-7.86, 5.65, 10.84], [-4.45, 5.64, 12.78], [-0.0, 0.0, 12.8], [0.12, 9.65, 12.8], [-2.16, 8.83, 12.82], [-3.25, 12.05, 14.76], [-1.09, 3.22, 14.78], [1.21, 6.43, 14.78], [-3.36, 2.42, 14.79], [-2.14, 8.85, 16.74], [-4.49, 3.22, 16.76], [-0.0, 0.0, 16.76], [-4.47, 5.61, 16.77], [1.23, 8.83, 18.72], [1.21, 6.43, 18.73], [-1.09, 3.22, 18.73], [-7.84, 5.64, 18.75], [-4.45, 5.64, 20.7], [-0.0, 0.0, 20.71], [-4.49, 3.22, 20.71], [-2.16, 8.83, 20.73], [-3.25, 12.05, 22.67], [-1.09, 3.22, 22.69], [1.21, 6.43, 22.69], [-3.36, 2.42, 22.7], [-2.2, 8.88, 24.65], [0.04, 9.69, 24.59], [-8.94, 6.41, 24.69], [-4.5, 5.65, 24.7], [1.25, 8.82, 26.47], [1.31, 6.44, 26.59], [-1.12, 3.22, 26.53], [-7.86, 5.64, 26.75], [-4.28, 5.52, 28.51], [-2.02, 6.22, 28.56], [-4.3, 3.15, 28.55], [-1.94, 8.64, 28.46], [-4.12, 10.18, 44.69], [-0.5, 10.01, 44.51], [1.78, 5.95, 44.67], [4.5, 6.44, 43.64], [-2.35, 8.9, 42.52], [0.53, 9.27, 42.04], [2.29, 5.58, 41.9], [-2.78, 11.65, 41.55], [-2.21, 8.8, 39.41], [1.55, 8.57, 39.13], [-5.53, 11.21, 39.12], [-2.68, 11.57, 38.53], [-0.38, 7.5, 37.16], [2.47, 7.86, 36.57], [-4.61, 10.51, 36.56], [-0.84, 10.26, 36.28], [-0.26, 7.43, 34.01], [3.53, 7.12, 33.73], [-3.54, 9.73, 33.83], [-0.75, 10.2, 33.11], [1.58, 6.01, 31.8], [4.39, 6.52, 31.1], [-2.83, 9.25, 31.2], [1.11, 8.86, 30.97], [-6.43, 6.96, 44.69], [-2.8, 6.79, 44.51], [-0.53, 2.74, 44.67], [2.2, 3.22, 43.64], [-4.65, 5.69, 42.52], [-1.77, 6.06, 42.04], [-0.01, 2.37, 41.9], [-5.09, 8.44, 41.55], [-4.52, 5.59, 39.41], [-0.75, 5.35, 39.13], [-7.83, 7.99, 39.12], [-4.98, 8.36, 38.53], [-2.68, 4.28, 37.16], [0.17, 4.65, 36.57], [-6.91, 7.29, 36.56], [-3.15, 7.05, 36.28], [-2.58, 4.17, 34.02], [1.11, 4.0, 33.89], [-5.83, 6.54, 33.84], [-3.03, 6.94, 33.1], [-0.66, 2.92, 31.86], [-6.72, 9.56, 31.22], [-5.11, 6.01, 31.15], [-1.2, 5.65, 30.94]], "relaxed_positions_A": [[-1.15, 5.7, 6.85], [-3.68, 9.84, 7.46], [-5.9, 6.82, 7.43], [-5.58, 8.9, 6.51], [0.1, 2.42, 8.87], [-6.47, 9.46, 8.65], [-2.25, 6.43, 8.85], [2.31, 5.52, 8.86], [-5.54, 8.83, 10.8], [-5.59, 6.42, 10.81], [-3.25, 9.66, 10.82], [-1.07, 5.65, 10.84], [2.34, 5.64, 12.78], [-2.18, 6.43, 12.8], [2.3, 3.22, 12.8], [0.02, 2.4, 12.82], [-1.07, 5.61, 14.76], [-3.27, 9.65, 14.78], [-5.58, 6.43, 14.78], [-5.54, 8.85, 14.79], [0.04, 2.42, 16.74], [2.3, 3.22, 16.76], [-2.18, 6.43, 16.76], [2.33, 5.61, 16.77], [-5.56, 8.83, 18.72], [-5.58, 6.43, 18.73], [-3.27, 9.65, 18.73], [-1.05, 5.64, 18.75], [2.34, 5.64, 20.7], [-2.18, 6.43, 20.71], [2.3, 3.22, 20.71], [0.02, 2.4, 20.73], [-1.07, 5.61, 22.67], [-3.27, 9.65, 22.69], [-5.58, 6.43, 22.69], [-5.54, 8.85, 22.7], [0.1, 2.4, 24.61], [-6.61, 9.59, 24.74], [-2.21, 6.45, 24.65], [2.38, 5.57, 24.66], [-5.59, 8.83, 26.79], [-5.57, 6.43, 26.73], [-3.29, 9.63, 26.72], [-0.96, 5.62, 26.53], [2.01, 5.82, 28.74], [4.15, 6.59, 28.26], [2.09, 3.43, 28.61], [-0.18, 2.51, 28.59], [-7.94, 5.7, 6.85], [-1.49, 3.41, 7.46], [0.89, 6.82, 7.43], [-3.4, 2.47, 6.51], [-2.09, 8.85, 8.87], [0.32, 9.46, 8.65], [4.54, 6.43, 8.85], [-4.49, 5.52, 8.86], [1.25, 8.83, 10.8], [1.21, 6.42, 10.81], [-1.07, 3.23, 10.82], [-7.86, 5.65, 10.84], [-4.45, 5.64, 12.78], [0.0, 0.0, 12.8], [0.12, 9.65, 12.8], [-2.16, 8.83, 12.82], [-3.25, 12.05, 14.76], [-1.09, 3.22, 14.78], [1.21, 6.43, 14.78], [-3.36, 2.42, 14.79], [-2.14, 8.85, 16.74], [-4.49, 3.22, 16.76], [0.0, 0.0, 16.76], [-4.47, 5.61, 16.77], [1.23, 8.83, 18.72], [1.21, 6.43, 18.73], [-1.09, 3.22, 18.73], [-7.84, 5.64, 18.75], [-4.45, 5.64, 20.7], [0.0, 0.0, 20.71], [-4.49, 3.22, 20.71], [-2.16, 8.83, 20.73], [-3.25, 12.05, 22.67], [-1.09, 3.22, 22.69], [1.21, 6.43, 22.69], [-3.36, 2.42, 22.7], [-2.2, 8.88, 24.66], [0.04, 9.69, 24.6], [-8.94, 6.41, 24.69], [-4.5, 5.65, 24.71], [1.24, 8.82, 26.47], [1.29, 6.45, 26.58], [-1.13, 3.22, 26.52], [-7.85, 5.64, 26.75], [-4.28, 5.53, 28.52], [-2.02, 6.21, 28.57], [-4.31, 3.16, 28.56], [-1.94, 8.63, 28.48], [-4.15, 10.2, 44.75], [-0.53, 10.03, 44.57], [1.75, 5.97, 44.74], [4.47, 6.45, 43.71], [-2.38, 8.92, 42.58], [0.51, 9.29, 42.1], [2.27, 5.6, 41.97], [-2.81, 11.67, 41.61], [-2.24, 8.82, 39.47], [1.53, 8.58, 39.19], [-5.56, 11.22, 39.18], [-2.71, 11.59, 38.59], [-0.4, 7.51, 37.23], [2.45, 7.88, 36.64], [-4.64, 10.53, 36.62], [-0.87, 10.28, 36.35], [-0.29, 7.45, 34.03], [3.56, 7.12, 33.73], [-3.54, 9.74, 33.84], [-0.76, 10.21, 33.11], [1.55, 6.03, 31.83], [4.33, 6.53, 31.09], [-2.85, 9.27, 31.18], [1.08, 8.88, 31.0], [-6.45, 6.98, 44.75], [-2.83, 6.81, 44.57], [-0.55, 2.76, 44.74], [2.17, 3.24, 43.71], [-4.68, 5.71, 42.58], [-1.8, 6.07, 42.1], [-0.04, 2.39, 41.97], [-5.11, 8.45, 41.61], [-4.54, 5.6, 39.47], [-0.78, 5.37, 39.19], [-7.86, 8.01, 39.18], [-5.01, 8.37, 38.59], [-2.71, 4.3, 37.23], [0.14, 4.67, 36.64], [-6.94, 7.31, 36.62], [-3.17, 7.07, 36.35], [-2.6, 4.21, 34.04], [1.1, 4.01, 33.9], [-5.84, 6.55, 33.86], [-3.04, 6.96, 33.1], [-0.7, 2.93, 31.88], [-6.78, 9.6, 31.23], [-5.13, 6.04, 31.15], [-1.21, 5.66, 30.94]], "largest_force_eV_per_A": 0.023}, "run_times": ["structure search with the learned potential PET-MAD and D3 (144 atoms): 358 s on 16 vCPUs (AMD EPYC).", "r²SCAN+rVV10 potentials and edges of a bulk crystal in our DFT code (8 atoms): 7 s on 16 vCPUs (AMD EPYC).", "HSE06 band edges of a bulk crystal in our DFT code (8 atoms): 14 s on 16 vCPUs (AMD EPYC).", "r²SCAN+rVV10 relaxation of a slab in our DFT code, 5 runs (48 to 144 atoms): 93 to 1,893 s each on 16 vCPUs (AMD EPYC, Intel Xeon).", "r²SCAN+rVV10 single point of a slab in our DFT code, 2 runs (144 atoms): 346 to 363 s each on 60 vCPUs (Intel Xeon).", "r²SCAN+rVV10 single point of a slab in our DFT code, 3 runs (48 to 96 atoms): 67 to 295 s each on 16 vCPUs (AMD EPYC, Intel Xeon)."]}